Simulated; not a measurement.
{"property": "nucleation of a metal on a surface: a small cluster, flat against heaped", "metal": "In", "atoms": 3, "substrate": "monolayer h-BN", "series": ["In clusters on monolayer h-BN, by the number of atoms", "Clusters of 3 atoms on monolayer h-BN, by the metal", "Clusters of 3 In atoms, by the substrate"], "slab": "It's one free-standing layer. Its cell has 50 atoms.", "method": "Plane-wave PAW DFT, with a dipole correction, a 2×2 k-mesh and 0.03 eV of Gaussian smearing, from which the energies are extrapolated to none. r²SCAN+rVV10 (cutoff 510 eV) chose the structures. PBEsol (510 eV) and rev-vdW-DF2 (510 eV) relaxed those again wherever they give a value, with no wider search. Each of these has its own lattice constant. In the DFT code each final energy had a search for lower electronic states with collinear spins, which doesn't try every magnetic order. There is no spin–orbit, zero-point or thermal term, and no vibrations were calculated. The free atom is in each method's lowest state, which needn't be the real atom's.", "search": "The learned potentials PET-MAD-S v1.6.0 and PET-OMat-S v1.0.0 (with D3) and a third one relaxed 370 random, grown and altered starts, and any that split or came within 4.3 Å of its periodic image was dropped. r²SCAN+rVV10 at 450 eV on a 1×1 k-mesh shifted off Γ began to relax 13 of their low structures, and went on with 7, of which 4 had the full settings. A potential also chose some of the relaxations' steps, but every structure here ends on DFT's own forces (at most 0.06 eV/Å, or 0.08 in the other relaxed methods).", "definitions": "A cluster is heaped if an atom sits on top of others, or stands over 1.2 Å above one and clearly further from the slab, so an upright one counts. Any other is called flat, and can be tilted, puckered or even three-dimensional. Either may be a saddle. One under which a bond of the slab has parted counts apart, as reacted. Reactions, alloying and defects weren't searched for. But for their difference, the energies are of the lower of flat and heaped, and a positive binding is a gain.", "known_errors": "This method missed our own marks against measurements. In r²SCAN+rVV10, dimers' binding on metals had a median error of 47% (0.09 eV; always guessing the measured median gives 34%), too strong in 6 of 14, with the right sign in 10 of 11 changes over 0.1 eV. Lone atoms' binding, nearly all on metals, had a median error of 26% (0.53 eV; always guessing the measured median gives 15%), too strong in 21 of 26, with the right sign in 48 of 62 changes over 0.1 eV. Whether the flat cluster of six is the lower gave the observed wetting in 50 of 59 pairs, and wrongly said 'wets' in 9 and 'does not wet' in 0, while guessing that metals alone are wetted gets 50. No nitride, silica or passivated face was among these. A search of twice the effort from another seed, on 25 random pairs of this sort, ended over 0.1 eV lower for 8 of 129 structures and as much higher for 1 (by at most 1.2 eV, or 11% of that one's binding against free atoms). It found 6 forms that the first hadn't, and missed 3. With a denser mesh (and a metal one layer thicker) or a wider sheet, the binding per atom of 12 clusters of four against free atoms moved by at most 0.09 eV (2%). Heaped less flat moved by at most 0.11 eV (10% of its mean size), but for one case whose new search missed the lowest heap, by 2.0 eV.", "energies_eV": {"heaped less flat, for the whole cluster (positive if flat is lower)": {"r²SCAN+rVV10": 0.12, "PBEsol": 0.03, "rev-vdW-DF2": 0.12}, "binding per atom, against lone adatoms": {"r²SCAN+rVV10": 0.89, "PBEsol": 0.95, "rev-vdW-DF2": 0.84}, "binding of the last atom, against a lone adatom": {"r²SCAN+rVV10": 1.33, "PBEsol": 1.47, "rev-vdW-DF2": 1.27}, "binding per atom, against free atoms": {"r²SCAN+rVV10": 1.21, "PBEsol": 1.17, "rev-vdW-DF2": 1.13}}, "agreement_on_the_sign": {"heaped less flat, for the whole cluster (positive if flat is lower)": "too close to tell, as a value is within 0.05 eV of zero", "binding per atom, against lone adatoms": "all 3 methods agree"}, "structures_in_r²SCAN+rVV10": {"surface_cell_ang": [[12.5, 0.0], [6.25, 10.82]], "flat": {"shape": "planar", "raised_atoms": 0, "distances_between_neighbours_ang": [2.9, 2.9, 3.43], "each_atom's_nearest_in_the_slab_ang": ["N 3.56", "N 3.72", "N 3.59"], "heights_over_the_clean_slab's_highest_atom_but_H_ang": [3.48, 3.58, 3.48], "largest_move_of_a_slab_atom_but_H_ang": 0.08, "bader_charge_e": 0.09, "atoms'_Hirshfeld_moments_muB": [0.9, 1.0, 0.9], "moment_of_the_cell_muB": 3.0, "highest_filled_and_lowest_empty_level_on_the_mesh_from_the_vacuum_eV": [-4.01, -3.19], "binding_within_the_cluster_lifted_off_and_frozen_eV": 3.16, "binding_of_that_frozen_cluster_to_the_slab_eV": 0.48, "distance_to_its_periodic_image_ang": 9.7, "atoms_from_its_middle_ang": ["In -1.12 1.52 -0.03", "In -0.76 -1.36 0.07", "In 1.88 -0.16 -0.03"], "nearest_slab_atoms_ang": ["N -1.71 1.35 -3.54", "N 2.04 -0.82 -3.55", "B 2.04 0.63 -3.55", "B -0.46 0.63 -3.57", "N -0.46 -0.82 -3.60", "B -1.71 -1.54 -3.56", "B -1.71 2.79 -3.52", "B 0.79 -1.54 -3.57", "N 0.79 1.35 -3.56", "B 3.29 -1.54 -3.52", "B -2.96 0.62 -3.53", "N 3.29 1.35 -3.52", "N -1.71 -2.98 -3.53"]}, "heaped": {"shape": "planar", "raised_atoms": 1, "distances_between_neighbours_ang": [2.91, 2.91, 3.44], "each_atom's_nearest_in_the_slab_ang": ["N 3.80", "N 3.42", "B 6.33"], "heights_over_the_clean_slab's_highest_atom_but_H_ang": [3.6, 3.36, 6.29], "largest_move_of_a_slab_atom_but_H_ang": 0.05, "bader_charge_e": 0.06, "atoms'_Hirshfeld_moments_muB": [1.0, 0.8, 0.9], "moment_of_the_cell_muB": 3.0, "highest_filled_and_lowest_empty_level_on_the_mesh_from_the_vacuum_eV": [-3.89, -3.07], "binding_within_the_cluster_lifted_off_and_frozen_eV": 3.16, "binding_of_that_frozen_cluster_to_the_slab_eV": 0.36, "distance_to_its_periodic_image_ang": 9.7, "atoms_from_its_middle_ang": ["In 1.29 -0.33 -0.81", "In -1.54 0.29 -1.06", "In 0.25 0.04 1.87"], "nearest_slab_atoms_ang": ["N -1.15 0.72 -4.43", "B -2.40 0.00 -4.43", "B 0.10 0.00 -4.45", "N 1.35 0.72 -4.46", "B 2.60 0.00 -4.44", "B -1.15 2.17 -4.42", "N -2.40 -1.44 -4.42"]}}, "lone_adatom": {"binding_against_the_free_atom_eV": {"r²SCAN+rVV10": 0.32, "PBEsol": 0.22, "rev-vdW-DF2": 0.29}, "in_r²SCAN+rVV10": {"each_atom's_nearest_in_the_slab_ang": ["N 2.98, B 3.27, B 3.30"], "heights_over_the_clean_slab's_highest_atom_but_H_ang": [3.03], "largest_move_of_a_slab_atom_but_H_ang": 0.06, "bader_charge_e": 0.06, "atoms'_Hirshfeld_moments_muB": [0.8], "moment_of_the_cell_muB": 1.0, "highest_filled_and_lowest_empty_level_on_the_mesh_from_the_vacuum_eV": [-2.99, -2.44]}}, "free_atom's_unpaired_electrons": {"r²SCAN+rVV10": 1.0, "PBEsol": 1.0, "rev-vdW-DF2": 1.0, "HSE06+D3(BJ)": 1.0}, "clean_slab_in_r²SCAN+rVV10": {"band_edges_from_the_vacuum_on_a_3x3_mesh_through_Gamma_eV": [-6.04, -0.84]}, "other_runs": "Those of the lone adatom, the clean slab and the other references are in this pair's record of two atoms, and each smaller cluster's in its own.", "run_times": ["relaxations with a learned potential, and not DFT, 4 runs (53 atoms): 1 to 5 s each on one shared H100.", "search for a cluster's structures on the learned potential PET-MAD-S v1.6.0 (53 atoms): 178 s on 8 vCPUs (AMD EPYC).", "search for a cluster's structures on the learned potential PET-OMat-S v1.0.0 (53 atoms): 208 s on 8 vCPUs (AMD EPYC).", "r²SCAN+rVV10 points of a first look at a cluster, in the DFT code, 4 runs (53 atoms): 47 to 55 s each on 8 vCPUs (AMD EPYC, AMD EPYC 9755).", "r²SCAN+rVV10 points of a first look at a cluster (first steps chosen on PET-MAD-S v1.6.0, corrected to them), in the DFT code, 4 runs (53 atoms): 59 to 183 s each on 8 vCPUs (AMD EPYC, Intel Xeon).", "r²SCAN+rVV10 points of a first look at a cluster (first steps chosen on PET-OMat-S v1.0.0, corrected to them), in the DFT code, 5 runs (53 atoms): 37 to 108 s each on 8 vCPUs (AMD EPYC, AMD EPYC 9755, Intel Xeon).", "r²SCAN+rVV10 points that relax a cluster (first steps chosen on PET-MAD-S v1.6.0, corrected to them), in the DFT code, 2 runs (53 atoms): 45 to 57 s each on 8 vCPUs (AMD EPYC).", "r²SCAN+rVV10 points that relax a cluster (first steps chosen on PET-OMat-S v1.0.0, corrected to them), in the DFT code (53 atoms): 132 s on 8 vCPUs (Intel Xeon).", "r²SCAN+rVV10 points that relax a cluster, in the DFT code (53 atoms): 76 s on 8 vCPUs (AMD EPYC).", "r²SCAN+rVV10 points that relax a cluster, with the search for lower states, in the DFT code, 4 runs (53 atoms): 156 to 374 s each on 16 vCPUs (AMD EPYC, AMD EPYC 9755).", "PBEsol points that relax a cluster, with the search for lower states, in the DFT code, 2 runs (53 atoms): 145 to 213 s each on 16 vCPUs (Intel Xeon).", "rev-vdW-DF2 points that relax a cluster, with the search for lower states, in the DFT code, 2 runs (53 atoms): 188 to 234 s each on 16 vCPUs (AMD EPYC 9755).", "r²SCAN+rVV10 single points of a cluster lifted off its slab, with the search for lower states, in the DFT code, 2 runs (3 atoms): 87 to 93 s each on 8 vCPUs (AMD EPYC 9755)."]}